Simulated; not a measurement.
{"formula": "CsLi2(SH)3", "space_group": "P2_1/m", "property": "elastic stiffness", "method": {"name": "r²SCAN, from the stresses under strains of about 1% with the atoms relaxed, at 0 K", "program": "dft", "known_error": "In our tests of r²SCAN on semiconductors and insulators without moments, the bulk modulus was typically 6% from the measured one (167 crystals), and the shear modulus 4%, mostly too high (57)."}, "notes": ["The constants are the independent ones, in Voigt's notation, with x along a and y in the plane of a and b.", "The first three moduli are a polycrystal's, as Hill's means of Reuss's and Voigt's bounds, and they give the sound speeds and the Debye temperature. The hydrostatic bulk modulus is a single crystal's, in the limit of zero pressure. The minimum conductivity is Cahill's estimate of what vibrations alone would carry in the same solid fully disordered, at high temperature, and isn't the crystal's.", "An elastically stable crystal can still have unstable vibrations.", "The remaining notes are on the crystal's structure and ground state.", "The gap in r²SCAN is typically 20 to 30% too narrow, by our tests."], "values": {"bulk_modulus_GPa": 14.0, "shear_modulus_GPa": 7.2, "young_modulus_GPa": 18.5, "poisson_ratio": 0.28, "elastically_stable": true, "elastic_constants_GPa": {"C11": 22.1, "C12": 10.9, "C13": 4.9, "C22": 27.3, "C23": 13.1, "C33": 23.9, "C44": 7.9, "C55": 7.9, "C66": 7.2, "C15": 1.4, "C25": 2.5, "C35": 1.3, "C46": 2.6}, "density_g_per_cm3": 2.31, "hydrostatic_bulk_modulus_GPa": 13.4, "bulk_modulus_bounds_GPa": [13.4, 14.6], "shear_modulus_bounds_GPa": [6.9, 7.6], "universal_anisotropy_index": 0.57, "bulk_over_shear_modulus": 1.94, "young_moduli_along_x_y_z_GPa": [17.7, 16.7, 17.6], "linear_compressibilities_along_x_y_z_per_TPa": [34.7, 9.54, 30.3], "longitudinal_sound_speed_km_per_s": 3.19, "transverse_sound_speed_km_per_s": 1.77, "mean_sound_speed_km_per_s": 1.97, "debye_temperature_K": 217, "minimum_lattice_thermal_conductivity_W_per_m_K": 0.51}, "structure": {"cell": {"a": 7.433, "b": 6.193, "c": 7.841, "beta": 102.04}, "sites": [["Cs", "2e", 0.1601, 0.25, 0.2907], ["Li", "4f", 0.3563, -0.0006, 0.8187], ["H", "2e", 0.5897, 0.25, 0.5364], ["H", "2e", 0.7808, 0.25, 0.8855], ["H", "2e", 1.0001, 0.25, 0.6659], ["S", "2e", 0.1074, 0.25, 0.8277], ["S", "2e", 0.6124, 0.25, 0.9256], ["S", "2e", 0.7031, 0.25, 0.4237]], "relaxed_in": "r²SCAN", "starting_structure": "a guess, made by putting other elements into another crystal's structure, and relaxing or resizing it with learned potentials"}, "ground_state": {"method": "r²SCAN", "program": "dft", "energy_above_hull_meV_per_atom": 0, "magnetic_order": "none"}, "run_times": {"this_property": ["r²SCAN relaxation in a fixed cell for the elastic constants, 9 runs (18 atoms, 54 k-points): from 9 s (5 steps) to 18 s (4 steps) on 16 vCPUs, summing to 2.1 min."]}}